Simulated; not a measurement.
{"formula": "Rb5Se3", "space_group": "I4/m", "property": "band gap", "method": {"name": "HSE06, without phonons or spin–orbit coupling, but for the values that name the coupling", "program": "dft", "known_error": "In our tests on 150 semiconductors to which it gave 1 to 4 eV, HSE06 missed the measured gap by 0.3 eV on average, and was up to about 1 eV too narrow in ionic ones."}, "notes": ["In our tests on 16 gaps under 4 eV, HSE06 with the coupling was 0.2 eV narrower than measured on average, and it can be 1 eV narrower in an ionic crystal.", "Coordinates of k are in the reciprocal axes of the conventional cell."], "structure": {"cell": {"a": 13.352, "c": 6.298}, "sites": [["Rb", "4d", 0, 0.5, 0.25], ["Rb", "8h", 0.0877, 0.2148, 0], ["Rb", "8h", 0.2741, 0.4076, 0], ["Se", "4e", 0, 0, 0.3076], ["Se", "8h", 0.1548, 0.6566, 0]], "relaxed_in": "r²SCAN+rVV10", "starting_structure": "a guess, made by putting other elements into another crystal's structure, and relaxing or resizing it with learned potentials"}, "values": {"band_gap_eV": 1.71, "gap_type": "indirect", "valence_top_at": "zone-boundary point k = (1, 0, 0)", "conduction_bottom_at": "zone-boundary point k = (0.5, 0, 0.5)", "least_direct_gap_eV": 1.82, "least_direct_gap_at": "zone-boundary point k = (0.5, 0.5, 0.5)", "band_gap_with_spin_orbit_eV": 1.65}, "ground_state": {"method": "r²SCAN+rVV10", "program": "dft", "energy_above_hull_meV_per_atom": 0, "band_gap_eV": 1.01, "magnetic_order": "none"}, "notes_on_the_results": {"notes": ["The gap with spin–orbit coupling is HSE06's, less the 0.06 eV that the coupling takes from the gap in r²SCAN on this structure."]}, "run_times": {"this_property": ["HSE06 single point with band energies (16 atoms, 24 k-points, bands at 2 k-points): 33 s on 32 vCPUs (Intel Xeon).", "r²SCAN single point, 2 runs (16 atoms): 16 s (24 k-points) and 32 s (81 k-points) on 4 vCPUs (Intel Xeon).", "r²SCAN single point with band energies, 2 runs (16 atoms, 24 k-points): 15 s (bands at 32 k-points) and 16 s (bands at 40 k-points) on 16 vCPUs (Intel Xeon).", "r²SCAN+SOC single point with band energies (16 atoms, 24 k-points, with a search for the band edges over many further k-points): 32 s on 16 vCPUs (Intel Xeon).", "Together these used 38 vCPU-minutes.", "Of these, the runs added for a study of the band edges with spin–orbit coupling (methods run: r²SCAN, r²SCAN+SOC) used 20 vCPU-minutes.", "A calculation may also rest on runs that weren't added for it."]}}